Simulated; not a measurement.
{"formula": "Y2Ni3AgSi4", "space_group": "P-4m2", "property": "plasma frequency and Fermi velocity", "method": {"name": "r²SCAN", "program": "The DFT code and BoltzTraP2 26.3.1", "known_error": "In our tests on 28 metals, its plasma frequencies missed the measured ones by 13% in the median and were mostly too high, most of all in the magnets Fe and FeSn, at 1.7 and 2.6 times the measured."}, "notes": ["BoltzTraP2 interpolated the bands from 324 irreducible k-points. The sums over the Fermi surface are at 300 K, without spin–orbit coupling. The plasma frequency is Drude's, unscreened. All electrons are taken to have one mean free path λ, which isn't calculated. Correlations that make electrons heavier are left out."], "structure": {"cell": {"a": 3.999, "c": 9.692}, "sites": [["Y", "2g", 0, 0.5, 0.2602], ["Ni", "1a", 0, 0, 0], ["Ni", "2g", 0, 0.5, 0.6175], ["Ag", "1b", 0.5, 0.5, 0], ["Si", "1c", 0.5, 0.5, 0.5], ["Si", "1d", 0, 0, 0.5], ["Si", "2g", 0, 0.5, 0.8518]], "relaxed_in": "r²SCAN", "starting_structure": "a guess, made by putting other elements into a known structure and scaling its cell"}, "values": {"plasma_frequency_eV": 4.96, "rms_fermi_velocity_1e5_m_per_s": 6.35, "resistivity_times_mean_free_path_1e-16_ohm_m2": 12.9, "lowest_plasma_frequency_eV": 3.99, "highest_plasma_frequency_eV": 5.38, "resistivity_times_mean_free_path_along_best_axis_1e-16_ohm_m2": 10.8, "resistivity_times_mean_free_path_along_worst_axis_1e-16_ohm_m2": 20.8}, "ground_state": {"method": "r²SCAN", "program": "dft", "energy_above_hull_meV_per_atom": 59, "magnetic_order": "none"}, "notes_on_the_results": {"notes": ["The plasma frequency is 5.38 eV in the ab plane and 3.99 along c, with a root mean square of 4.96. On their own k-mesh, these sums have 0.36 states per eV and atom at the Fermi level.", "The resistivity times λ is 10.8 × 10⁻¹⁶ Ω m² in the ab plane and 20.8 along c, with a harmonic mean of 12.9."]}, "run_times": {"this_property": ["r²SCAN single point with band energies (10 atoms, 294 k-points, bands at 60 k-points): 26 s on 4 vCPUs (Intel Xeon).", "r²SCAN single point with band energies, 4 runs (10 atoms, 294 k-points): from 11 s (bands at 140 k-points) to 24 s (bands at 320 k-points) on 16 vCPUs (AMD EPYC), summing to 69 s.", "BoltzTraP2, band interpolation and Boltzmann transport, 3 runs (10 atoms, 6 bands): from 4 s (140 irreducible k-points) to 5 s (324 irreducible k-points) on 4 vCPUs (Intel Xeon), summing to 14 s.", "Together these used 21 vCPU-minutes."]}}